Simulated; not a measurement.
{"formula": "Rb8Sb2Po", "space_group": "Immm", "property": "orbital make-up of the electronic states", "method": {"name": "r²SCAN+rVV10, with Löwdin's projections of the states", "program": "our DFT code", "known_error": "In our tests on 61 crystals, our DFT code and VASP agreed within 0.05 eV on a centre and 1 point on a share nine times in ten, but another choice of orbitals often changes a share by 10 to 60% of itself, and typically moves a centre by 0.1 eV, or by 0.3 for an early metal's d and 0.7 for a metal's p."}, "notes": ["Our DFT code projects the states on free atoms' orbitals, made orthogonal by Löwdin's method, and our own script averages over energy, so counts and shares are approximate.", "A shell's centre is the mean energy of the middle 80% of its filled states, over all its element's atoms, and its marks are the means around their 10% and 90% points. Its count includes its share of the bonds, so a formally empty shell has one too.", "Energies are from the valence-band top, and states are counted down to −17 eV. A shell may have gaps between its marks, so its centre is a mean and needn't be a level. Weight in a distant band can pull a mark far out, and the centre too.", "The shares of the highest filled and the lowest empty state are means over any states that are degenerate with them. Those within 0.3 eV can differ, since a flatter band nearby can outweigh that state.", "These states are calculated without spin–orbit coupling, which would split Po 6p, Rb 4p and Sb 5p.", "The remaining notes are on the crystal's structure and ground state.", "Nearly all the compounds of Po from which the hull is built are copies of like elements' compounds, so a missing competing phase is likelier than usual.", "Without spin–orbit coupling, a narrow gap in r²SCAN+rVV10 of a compound of Sb, Te, Hg or Tl can be too wide as well as too narrow."], "caution": "Some of these results are doubtful; see the notes after them.", "values": {"filled_shells": {"Rb 4p": {"electrons_per_atom": 6.0, "centre_eV": -12.38, "lower_mark_eV": -13.0, "upper_mark_eV": -11.9}, "Sb 5s": {"electrons_per_atom": 1.8, "centre_eV": -7.2, "lower_mark_eV": -7.3, "upper_mark_eV": -7.2}, "Sb 5p": {"electrons_per_atom": 4.8, "centre_eV": -0.34, "lower_mark_eV": -0.7, "upper_mark_eV": -0.1}, "Po 6p": {"electrons_per_atom": 5.3, "centre_eV": -1.88, "lower_mark_eV": -2.1, "upper_mark_eV": -1.5}}, "shares_within_0.3_eV_of_the_valence_band_top_percent": {"Sb 5p": 88, "Po 6p": 1, "the rest": 11}, "shares_within_0.3_eV_of_the_conduction_band_bottom_percent": {"Sb 5s": 13, "Sb 5p": 12, "Po 6p": 1, "the rest": 74}, "shares_of_the_highest_filled_state_percent": {"Sb 5p": 94, "the rest": 6}, "shares_of_the_lowest_empty_state_percent": {"Sb 5s": 15, "Sb 5p": 3, "the rest": 82}}, "structure": {"cell": {"a": 6.101, "b": 8.853, "c": 18.395}, "sites": [["Rb", "4g", 0, 0.2845, 0], ["Rb", "4i", 0, 0, 0.1768], ["Rb", "8l", 0, 0.2319, 0.3443], ["Sb", "4j", 0.5, 0, 0.319], ["Po", "2b", 0, 0.5, 0.5]], "relaxed_in": "r²SCAN+rVV10", "starting_structure": "a guess, made by putting other elements into another crystal's structure, with its cell estimated from like compounds, by learned potentials and a fit to DFT's volumes"}, "ground_state": {"method": "r²SCAN+rVV10", "program": "our DFT code", "energy_above_hull_meV_per_atom": 0, "magnetic_order": "none"}, "notes_on_the_results": {"notes": ["The highest energy at which Rb 4p holds most of the states is −11.75 eV, and the next band begins 4.40 eV above that.", "The rest of the states lies in shells that aren't named, such as most elements' outer s, or in no orbital, as between the atoms. At the conduction-band bottom it is so large that the named shells are a poor description. Most metals' empty p shells aren't projected on, so their neighbours' counts and shares take in part of that weight."]}, "run_times": {"this_property": ["Our DFT code, r²SCAN+rVV10 single point with density of states (11 atoms, 5×5×5 k-mesh, 10×10×10 k-mesh for the density of states): 88 s on 16 vCPUs (Intel Xeon)."]}}